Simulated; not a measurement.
{"material": "P6₃/mcm Ti₅Si₃(10-10) on I23 Bi₁₂GeO₂₀(110)", "family": "metals on semiconductors and insulators", "design": {"substrate": "Bi12GeO20", "film": "Ti5Si3", "fit": 1}, "method": "One abrupt interface between two stoichiometric slabs in vacuum, at 0 K, with the film strained to the substrate. Indices are on the axes of each space group's standard setting. Each crystal was relaxed beforehand in r²SCAN+rVV10 in VASP. The learned potential PET-MAD ranked its faces and endings, and with D3 chose the arrangement, and but for magnetic metals and some other magnets set the film's thinning and inner displacements and each slab's far face, which DFT holds as they are. r²SCAN+rVV10 in our DFT code (PAW, 480 eV, dipole correction) relaxed up to 6 Å on each side of the interface, and the same atoms of each slab alone, for up to three pairs of endings. The values are those of the pair with the highest work of separation less the cost of its two cuts, which is the potential's less what the bare slabs gain in DFT. Band edges are those of the unstrained bulk crystals in HSE06, plus any spin–orbit shift, lined up by the atoms' potentials in each slab's middle, and followed to the interface along any field there. The spin–orbit shifts of Bi₁₂GeO₂₀ are HSE06's own, on that build. They're how far the whole zone's edges move, against the mean potential, when the coupling is turned on.", "check_against_measurements": {"summary": "The barriers were compared with published measurements on 249 pairs, whatever face was measured and with a pair's two barriers related by its measured gap, and were 0.45 eV off for electrons and 0.53 for holes (root mean square), with the largest misses on wide gaps. Their differences between two substrates under one metal beat predicting none, though for electrons only narrowly without the gaps of over 5 eV, but those between two metals on one substrate didn't: they were 0.44 eV off against 0.38, though 70% of those measured at 0.2 eV or more had the right sign. The works were compared with those of 62 pairs, mostly from liquid drops on ceramics or glass and then raised by 28% (the median by which the solid metals' calculated surface energies exceed their liquids' measured surface tensions), and were 0.76 J/m² too high on average, most of all on nitrides, SiC and diamond, and their differences were worse than predicting none (1.04 against 0.54 J/m²). The dipole is unchecked. Where two metals' barriers were calculated to differ by 0.65 eV or more, the measured difference was typically a third of that, so a ranking of metals is the calculation's, and may not hold in real contacts. The 25 electron barriers that were calculated at 0.6 eV or less, with 1.5 eV or more for holes, were 0.5 eV too low on average. About a fifth of the library was added after this comparison: most of its magnets, ordered alloys and semimetals, every crystal of over 24 atoms, and those with Pr, Nd or a noble gas. Eleven electron barriers with those metals, seven of them Cr's, were then 0.77 eV off, or 0.43 without Cr on BN, which was 2.2 eV too low. Three more were stopped unfinished.", "properties": {"electron barrier": {"bar": "missed, with an error in a change of substrate of 0.63 eV, against a bar of 0.40 and 1.31 for predicting no change", "least_change_taken_as_resolved": "0.65 eV"}, "hole barrier": {"bar": "missed, with an error in a change of substrate of 0.80 eV, against a bar of 0.40 and 1.71 for predicting no change", "least_change_taken_as_resolved": "0.8 eV"}}, "failed": {"a barrier's change between two metals on one substrate": "an error of 0.44 eV, against a bar of 0.40 and 0.38 for predicting no change", "work of separation": "an error in a change of 1.04 J/m², against a bar of 0.45 and 0.54 for predicting no change"}}, "known_limit": "Against measurements of liquid metals on crystals with a gap, this method's works of separation did worse than predicting no change. They are those of ideal, clean faces, and can be many times the measured ones, above all on diamond, SiC and nitrides.", "warnings": ["Only those faces of Bi₁₂GeO₂₀ that have small cells were tried, so it may have one of lower energy.", "Nothing tests how far the two crystals would react in time, or whether this interface could be grown. Other faces, endings or oxygen contents can give very different values."], "caution": "Some of these results are doubtful; see the notes after them.", "substrate": {"formula": "Bi12GeO20", "space_group": "I23", "lattice_lengths_A": [10.113, 10.113, 10.113], "face": "(110)", "cells_in_the_ending": 1, "outer_planes_before_relaxing": "Bi, O₄ at 0.9 Å, Bi₂ at 1.3 Å, O₂ at 1.8 Å (the cut goes through a plane of Bi₂, and leaves it partly filled, with Bi)", "on_the_relaxed_bare_face": "each element's outermost atom lies at a depth of 0.0 Å for Bi, 0.3 Å for O and 3.3 Å for Ge", "hse06_gap_eV": 3.22, "r2scan_rvv10_gap_without_spin_orbit_coupling_eV": 2.82, "spin_orbit_coupling_included": true, "bare_ionisation_energy_eV": 6.24, "bare_electron_affinity_eV": 3.02}, "film": {"formula": "Ti5Si3", "space_group": "P6_3/mcm", "lattice_lengths_A": [7.44, 7.44, 5.104], "face": "(10-10)", "cells_in_the_ending": 1, "outer_planes_before_relaxing": "Ti₂, Ti₂ at 0.5 Å, Si₂ at 0.9 Å, Si₂ at 2.3 Å", "on_the_relaxed_bare_face": "each element's outermost atom lies at a depth of 0.0 Å for Ti and 0.7 Å for Si", "note": "The lattice lengths are the unstrained crystal's, and the bare levels the strained film's.", "bare_work_function_eV": 3.96}, "fit": "2 cells of Ti₅Si₃(10-10) on 1 of Bi₁₂GeO₂₀(110), with [1-21-3] along [1-1-1], in 72.3 Å² and 163 atoms; the film is strained by −0.9% and −3.9% in the plane and +1.9% along its normal", "values": {"electron_barrier_eV": 1.03, "hole_barrier_eV": 2.19, "work_of_separation_J_per_m2": 3.8, "shortest_distance_across_A": 1.86, "interface_dipole_eV": -0.1}, "standard_errors": {}, "definitions": {"electron_barrier_eV": "The substrate's conduction edge less the Fermi level.", "hole_barrier_eV": "The Fermi level less the substrate's valence edge.", "work_of_separation_J_per_m2": "The energy to part the interface into two relaxed slabs, with the film still strained.", "shortest_distance_across_A": "The shortest distance between an atom of the substrate and one of the film.", "interface_dipole_eV": "How far joining raises the film's levels against the substrate's, from where a common vacuum level puts them."}, "search": ["the learned potential PET-MAD, with D3's dispersion, relaxed 30 placings of 3 pairs of endings, and has a work of separation of 3.66 J/m² for this one", "Bi₁₂GeO₂₀ ends, before relaxing and in one cell of its face, in Bi, O₄ at 0.9 Å, Bi₂ at 1.3 Å, O₂ at 1.8 Å (the cut goes through a plane of Bi₂, and leaves it partly filled, with Bi)", "Ti₅Si₃ ends, before relaxing and in one cell of its face, in Ti₂, Ti₂ at 0.5 Å, Si₂ at 0.9 Å, Si₂ at 2.3 Å"], "other_endings": ["in the same DFT with Ti₅Si₃ ending in Si₂, Ti₂ at 0.4 Å, Ti₂ at 0.9 Å, Ti₂Si₂ at 2.5 Å, which ranks 1.34 J/m² behind: electron barrier 0.68 eV, hole barrier 2.53 eV, dipole +0.95 eV and work of separation 2.37 J/m², with a bare work function of 4.65 eV for Ti₅Si₃ and Si–O nearest across (its joined cell's furthest atom, of O, moved 2.02 Å; less sure, for a rearranged joined cell and the start of a reaction or of mixing)"], "bonding": "shortest distance across 1.86 Å (Ti–O, the film's atom first); contacts within 1.17 times their covalent radii and 0.7 Å of both atoms' shortest: Ti–O 15.2 per nm² at 1.86–2.02 Å, Si–Bi 1.4 per nm² at 2.79 Å", "structure": {"cell_A": [[8.758, 0.0, 0.0], [-2.919, 8.257, 0.0], [0.0, 0.0, 48.0]], "symbols": "Bi O O O O Bi Bi O O O Bi Bi Bi O Ge O O O O O Bi Bi Bi O O O Bi Bi O O O O Bi Bi O O O O Bi Bi O O O Bi Bi Bi O Ge O O O O O Bi Bi Bi O O O Bi Bi O O O O Bi Bi O O O O Bi Bi O O O Bi Bi Bi O Ge O O O O O Bi Bi Bi O O O Bi Bi O O O O Bi Ti Ti Si Si Ti Ti Ti Ti Si Si Si Si Ti Ti Ti Ti Ti Ti Si Si Ti Ti Ti Ti Si Si Si Si Ti Ti Ti Ti Ti Ti Si Si Ti Ti Ti Ti Si Si Si Si Ti Ti Ti Ti Ti Ti Si Si Ti Ti Ti Ti Si Si Si Si Ti Ti Ti Ti", "substrate_atoms": 99, "positions_from_the_learned_potential_A": [[3.99, 3.89, 6.89], [4.58, 6.09, 7.2], [2.21, 4.74, 7.5], [-1.0, 3.81, 7.59], [2.11, 8.01, 7.73], [6.62, 5.68, 8.03], [2.96, 0.21, 8.09], [3.49, 2.21, 8.24], [5.25, 4.15, 8.68], [0.71, 0.89, 8.85], [2.96, 6.45, 8.72], [0.62, 3.51, 8.83], [6.08, 2.1, 9.19], [0.5, 5.67, 9.36], [0.04, 0.05, 10.22], [7.04, 0.07, 10.25], [6.38, 6.57, 10.12], [3.36, 0.03, 10.19], [7.62, 3.2, 10.29], [5.09, 2.38, 11.06], [0.08, 6.32, 11.28], [2.97, 1.86, 11.37], [4.88, 4.93, 11.61], [0.63, 0.74, 11.73], [2.17, 6.31, 11.89], [0.75, 4.04, 12.12], [-0.93, 2.83, 12.41], [3.04, 8.07, 12.63], [6.61, 4.65, 12.77], [3.51, 0.58, 12.95], [3.69, 3.74, 13.0], [4.7, 6.64, 13.04], [-2.16, 7.54, 13.77], [1.99, 4.6, 13.85], [1.78, 2.51, 14.59], [8.13, 0.59, 14.63], [2.29, 7.63, 14.68], [-0.74, 3.65, 14.85], [3.67, 1.43, 15.0], [5.9, 4.19, 15.21], [6.43, 6.19, 15.53], [2.29, 0.03, 15.71], [3.51, 4.96, 15.94], [0.12, 2.15, 16.03], [3.67, 7.55, 16.24], [0.12, 6.29, 16.35], [6.43, 1.49, 16.53], [2.92, 4.13, 17.39], [1.15, 4.13, 17.39], [3.51, 2.46, 17.39], [6.35, 4.13, 17.39], [1.78, 7.36, 17.39], [-0.74, 6.56, 18.24], [5.9, 2.21, 18.42], [5.89, 5.98, 18.53], [1.99, 0.83, 18.75], [3.51, 4.96, 18.83], [-0.74, 2.17, 19.07], [3.69, 8.13, 19.24], [1.99, 6.96, 19.57], [0.12, 3.94, 19.78], [3.69, 0.52, 19.92], [6.43, 4.71, 20.1], [-2.15, 7.86, 20.15], [1.78, 2.51, 20.19], [3.67, 3.41, 20.92], [7.83, 0.47, 21.0], [4.7, 6.64, 21.74], [2.29, 4.72, 21.78], [-0.63, 3.5, 21.83], [2.18, 7.78, 22.0], [6.59, 5.55, 22.15], [2.98, 0.06, 22.36], [3.44, 2.06, 22.68], [5.21, 4.13, 22.76], [0.68, 0.44, 23.12], [3.11, 6.34, 23.24], [0.88, 3.48, 23.28], [5.79, 2.23, 23.63], [0.56, 5.63, 23.71], [5.75, 8.01, 24.54], [6.96, 0.06, 24.44], [6.03, 6.25, 24.68], [3.4, 0.09, 24.72], [7.61, 3.22, 24.49], [4.84, 2.96, 25.49], [0.29, 6.42, 25.62], [3.08, 1.77, 26.29], [5.81, 4.8, 26.36], [0.58, 0.48, 26.02], [2.3, 6.23, 25.99], [1.45, 3.13, 25.8], [-0.45, 2.34, 26.38], [5.96, 0.38, 27.93], [0.46, 2.61, 28.51], [0.36, 7.34, 28.82], [6.29, 3.37, 28.8], [6.3, 6.3, 28.84], [3.11, 5.03, 27.66], [1.11, 0.7, 40.94], [5.61, 0.62, 40.94], [0.32, 7.47, 41.11], [3.49, 2.11, 41.11], [1.87, 6.36, 39.47], [1.93, 3.22, 39.47], [4.82, 2.72, 38.93], [3.36, 0.66, 38.93], [5.89, 0.42, 38.49], [0.83, 0.9, 38.49], [0.85, 7.08, 37.11], [2.96, 2.49, 37.11], [7.74, 0.66, 36.68], [3.36, 6.85, 36.68], [4.85, 1.16, 36.2], [1.87, 0.16, 36.2], [1.09, 6.91, 34.55], [2.73, 2.66, 34.53], [0.32, 1.28, 34.55], [6.4, 0.05, 34.55], [1.9, 0.15, 32.97], [4.83, 1.18, 32.94], [1.91, 4.79, 32.42], [0.45, 2.72, 32.38], [2.98, 2.49, 31.92], [0.84, 7.1, 32.0], [0.89, 0.82, 30.7], [5.85, 0.45, 30.69], [4.85, 2.73, 30.02], [3.36, 0.66, 30.06], [1.82, 3.19, 29.67], [1.83, 6.42, 29.74], [4.03, 4.83, 40.94], [-0.23, 4.75, 40.94], [6.16, 3.34, 41.11], [6.41, 6.24, 41.11], [7.71, 2.23, 39.47], [4.85, 7.34, 39.47], [-1.02, 6.85, 38.93], [6.28, 4.79, 38.93], [0.05, 4.55, 38.49], [3.75, 5.02, 38.49], [6.69, 2.96, 37.11], [5.87, 6.62, 37.11], [1.9, 4.79, 36.68], [0.44, 2.72, 36.68], [-0.99, 5.29, 36.2], [4.79, 4.28, 36.2], [6.91, 2.78, 34.55], [5.63, 6.79, 34.55], [3.24, 5.39, 34.55], [0.57, 4.17, 34.55], [4.8, 4.28, 32.93], [-1.02, 5.31, 32.98], [7.74, 0.66, 32.41], [3.37, 6.84, 32.4], [5.89, 6.63, 32.01], [6.66, 2.95, 32.0], [3.77, 4.97, 30.64], [0.02, 4.64, 30.72], [-1.02, 6.85, 30.09], [6.29, 4.77, 30.17], [4.87, 7.26, 29.68], [7.76, 2.29, 29.69]], "relaxed_positions_A": [[3.99, 3.89, 6.89], [4.58, 6.09, 7.2], [2.21, 4.74, 7.5], [-1.0, 3.81, 7.59], [2.11, 8.01, 7.73], [6.62, 5.68, 8.03], [2.96, 0.21, 8.09], [3.49, 2.21, 8.24], [5.25, 4.15, 8.68], [0.71, 0.89, 8.85], [2.96, 6.45, 8.72], [0.62, 3.51, 8.83], [6.08, 2.1, 9.19], [0.5, 5.67, 9.36], [0.04, 0.05, 10.22], [7.04, 0.07, 10.25], [6.38, 6.57, 10.12], [3.36, 0.03, 10.19], [7.62, 3.2, 10.29], [5.09, 2.38, 11.06], [0.08, 6.32, 11.28], [2.97, 1.86, 11.37], [4.88, 4.93, 11.61], [0.63, 0.74, 11.73], [2.17, 6.31, 11.89], [0.75, 4.04, 12.12], [-0.93, 2.83, 12.41], [3.04, 8.07, 12.63], [6.61, 4.65, 12.77], [3.51, 0.58, 12.95], [3.69, 3.74, 13.0], [4.7, 6.64, 13.04], [-2.16, 7.54, 13.77], [1.99, 4.6, 13.85], [1.78, 2.51, 14.59], [8.13, 0.59, 14.63], [2.29, 7.63, 14.68], [-0.74, 3.65, 14.85], [3.67, 1.43, 15.0], [5.9, 4.19, 15.21], [6.43, 6.19, 15.53], [2.29, 0.03, 15.71], [3.51, 4.96, 15.94], [0.12, 2.15, 16.03], [3.67, 7.55, 16.24], [0.12, 6.29, 16.35], [6.43, 1.49, 16.53], [2.92, 4.13, 17.39], [1.15, 4.13, 17.39], [3.51, 2.46, 17.39], [6.35, 4.13, 17.39], [1.78, 7.36, 17.39], [-0.74, 6.56, 18.24], [5.9, 2.21, 18.42], [5.89, 5.98, 18.53], [1.99, 0.83, 18.75], [3.51, 4.96, 18.83], [-0.74, 2.17, 19.07], [3.69, 8.13, 19.24], [1.99, 6.96, 19.57], [0.12, 3.94, 19.78], [3.69, 0.52, 19.92], [6.43, 4.71, 20.1], [-2.15, 7.86, 20.15], [1.78, 2.51, 20.19], [3.67, 3.41, 20.92], [7.83, 0.47, 21.0], [4.7, 6.64, 21.74], [2.29, 4.72, 21.78], [-0.63, 3.5, 21.83], [2.18, 7.78, 22.0], [6.59, 5.55, 22.15], [2.98, 0.06, 22.36], [3.43, 2.07, 22.67], [5.22, 4.12, 22.75], [0.67, 0.4, 23.12], [3.11, 6.35, 23.25], [0.88, 3.49, 23.28], [5.8, 2.24, 23.67], [0.53, 5.62, 23.69], [5.73, 8.03, 24.55], [6.94, 0.07, 24.43], [5.99, 6.26, 24.72], [3.43, 0.08, 24.67], [7.62, 3.19, 24.48], [4.82, 2.99, 25.49], [0.29, 6.42, 25.6], [3.12, 1.77, 26.3], [5.8, 4.85, 26.42], [0.57, 0.52, 26.01], [2.3, 6.16, 25.92], [1.52, 3.13, 25.79], [-0.4, 2.39, 26.41], [6.02, 0.35, 27.93], [0.49, 2.57, 28.53], [0.35, 7.43, 28.8], [6.3, 3.36, 28.79], [6.28, 6.23, 28.77], [3.01, 4.96, 27.65], [1.1, 0.7, 40.99], [5.6, 0.62, 40.99], [0.31, 7.47, 41.15], [3.48, 2.11, 41.16], [1.86, 6.36, 39.52], [1.92, 3.22, 39.51], [4.81, 2.72, 38.98], [3.35, 0.66, 38.98], [5.88, 0.42, 38.53], [0.82, 0.9, 38.53], [0.84, 7.09, 37.16], [2.95, 2.49, 37.16], [7.73, 0.66, 36.73], [3.35, 6.85, 36.73], [4.84, 1.16, 36.25], [1.86, 0.16, 36.25], [1.08, 6.9, 34.57], [2.71, 2.68, 34.55], [0.31, 1.29, 34.58], [6.39, 0.04, 34.59], [1.9, 0.17, 33.01], [4.81, 1.17, 33.0], [1.91, 4.79, 32.45], [0.44, 2.72, 32.38], [2.99, 2.51, 31.95], [0.8, 7.07, 32.01], [0.83, 0.75, 30.73], [5.84, 0.46, 30.71], [4.86, 2.72, 30.03], [3.35, 0.65, 30.06], [1.81, 3.16, 29.71], [1.81, 6.47, 29.73], [4.02, 4.83, 40.99], [-0.24, 4.75, 40.99], [6.14, 3.34, 41.15], [6.4, 6.24, 41.16], [7.7, 2.23, 39.52], [4.84, 7.34, 39.51], [-1.03, 6.85, 38.98], [6.27, 4.79, 38.98], [0.04, 4.55, 38.53], [3.74, 5.03, 38.53], [6.68, 2.96, 37.16], [5.86, 6.62, 37.16], [1.89, 4.79, 36.73], [0.43, 2.72, 36.73], [-1.0, 5.29, 36.25], [4.78, 4.29, 36.25], [6.9, 2.78, 34.57], [5.62, 6.81, 34.57], [3.24, 5.4, 34.59], [0.55, 4.16, 34.58], [4.8, 4.3, 32.96], [-1.04, 5.3, 33.02], [7.7, 0.67, 32.45], [3.35, 6.85, 32.41], [5.91, 6.69, 32.0], [6.65, 2.95, 32.01], [3.75, 4.96, 30.63], [0.02, 4.67, 30.73], [-1.05, 6.84, 29.99], [6.28, 4.76, 30.16], [4.89, 7.23, 29.69], [7.73, 2.29, 29.68]], "largest_force_eV_per_A": 0.051}, "notes_on_the_results": {"warnings": ["Bi₁₂GeO₂₀'s bare levels, and so the dipole, are those of its partly filled plane, and may be far from a real surface's. So may the line-up, where the crystals hardly bond.", "The joined cell has rearranged, moving an atom of O in Bi₁₂GeO₂₀ by 3.7 Å, and another search could end elsewhere.", "The crystals have begun to react or mix, and the values include that. These atoms have lost at least half of their shortest bonds to their own crystal, and are bonded to the other: 1 Bi of Bi₁₂GeO₂₀ (from O to Si), 4 O of Bi₁₂GeO₂₀ (from Bi to Ti) and 1 Bi of Bi₁₂GeO₂₀ (from O to Ti).", "The comparison with measurements had no search of the whole zone, and took every spin–orbit shift from r²SCAN, so it doesn't test how the edges of Bi₁₂GeO₂₀ are found here."]}, "run_times": ["structure search with the learned potential PET-MAD and D3 (163 atoms): 886 s on 16 vCPUs (AMD EPYC).", "r²SCAN+rVV10 potentials and edges of a bulk crystal in our DFT code (33 atoms): 10 s on 16 vCPUs (AMD EPYC).", "HSE06 band edges of a bulk crystal in our DFT code (33 atoms): 19 s on 60 vCPUs (AMD EPYC).", "r²SCAN+rVV10 relaxation of a slab in our DFT code, 5 runs (64 to 163 atoms): 43 to 384 s each on 16 vCPUs (AMD EPYC, Intel Xeon).", "r²SCAN+rVV10 single point of a slab in our DFT code, 5 runs (64 to 163 atoms): 65 to 1,064 s each on 16 vCPUs (AMD EPYC, Intel Xeon).", "HSE06 band edges of Bi₁₂GeO₂₀, at listed points and over the zone, in our DFT code (33 atoms): 41 s on 16 vCPUs (AMD EPYC).", "HSE06 band edges of Bi₁₂GeO₂₀ over the zone, without and with spin–orbit coupling, each started from r²SCAN, in our DFT code (33 atoms): 782 s on 16 vCPUs (Intel Xeon)."]}